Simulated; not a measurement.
{"material": "amorphous Si₅₇Ta₂₀Mg₁₅Al₈ oxynitride with 26% N", "family": "silicate, aluminate and oxynitride glasses", "design": {"Al": 8, "Mg": 15, "Sr": 0, "La": 0, "Y": 0, "Sc": 0, "Ta": 20, "Ti": 0, "nitrogen": 26}, "nominal_atomic_percent": {"Si": 21.19, "Ta": 7.43, "Mg": 5.58, "Al": 2.97, "O": 46.49, "N": 16.34}, "method": "One small cell of this glass, which a learned potential quenched from the melt. r²SCAN in the DFT code relaxed the atoms without spin, in a cell whose volume the potential had set, and HSE06 was run on the result. A gap lies between a cell's highest filled and lowest empty levels at Γ, so tail and defect states count. The formation energy is from the elements' crystals and O₂ and N₂ molecules, with no correction. The quench is many orders of magnitude faster than any real melt's, and the glass has no hydrogen or pores, so a deposited film may be denser or lighter. This composition may crystallise, unmix or lose nitrogen when it is really melted.", "check_against_measurements": "None of these values has been checked against measurements.", "atoms_in_the_cell": {"Al": 2, "Mg": 5, "N": 14, "O": 38, "Si": 18, "Ta": 6}, "shows_crystalline_order": false, "formation_energy_ev_per_atom": -2.364, "r2scan_gap_ev": 3.07, "hse06_gap_ev": 4.015, "relaxation": {"converged": true, "steps": 9, "energy_change_ev": -0.243, "largest_force_left_ev_per_angstrom": 0.048}, "structure_from_the_learned_potential": {"cubic_cell_side_angstrom": 10.36, "positions_angstrom": {"Al": [[3.933, 1.364, 0.401], [9.603, 3.651, 1.992]], "Mg": [[10.313, 7.299, 9.144], [3.681, 4.104, 3.732], [8.256, 8.594, 1.838], [8.883, 9.127, 6.396], [4.074, 5.828, 7.021]], "N": [[9.124, 0.328, 5.014], [0.843, 0.511, 10.103], [1.062, 8.814, 5.4], [2.816, 2.794, 0.072], [3.84, 2.822, 6.53], [4.145, 7.38, 0.887], [6.76, 9.714, 6.065], [10.195, 5.914, 4.904], [9.217, 8.109, 3.705], [7.633, 5.729, 9.076], [3.435, 10.019, 10.21], [5.401, 3.019, 3.951], [10.347, 2.417, 0.99], [0.992, 3.547, 6.151]], "O": [[4.104, 10.157, 4.458], [0.802, 2.974, 8.719], [2.232, 5.502, 0.677], [5.066, 5.17, 5.306], [6.736, 2.325, 1.63], [1.448, 9.128, 8.175], [2.835, 6.691, 5.736], [3.551, 9.22, 6.809], [4.689, 4.649, 0.544], [1.808, 0.867, 6.501], [7.408, 5.927, 4.007], [1.979, 7.344, 2.661], [7.231, 3.025, 9.465], [4.247, 1.235, 2.305], [5.412, 7.665, 4.294], [8.131, 7.191, 6.105], [9.615, 10.129, 1.966], [5.508, 7.325, 6.952], [8.796, 8.345, 8.204], [1.545, 8.054, 0.077], [1.738, 0.073, 3.129], [6.767, 0.693, 3.655], [0.388, 5.622, 8.208], [6.412, 4.314, 7.284], [8.311, 0.809, 0.042], [3.408, 5.056, 8.645], [5.6, 0.997, 10.171], [4.903, 5.603, 2.872], [6.658, 6.418, 1.135], [8.981, 3.803, 7.589], [7.036, 1.975, 5.996], [8.689, 4.781, 1.152], [2.62, 2.165, 4.326], [9.012, 7.322, 0.44], [6.4, 9.252, 1.496], [6.199, 8.424, 9.141], [1.913, 4.877, 3.952], [9.929, 3.554, 3.652]], "Si": [[7.609, 4.152, 8.362], [0.245, 4.118, 7.689], [2.307, 2.364, 6.021], [8.061, 6.021, 0.375], [7.448, 0.641, 5.161], [8.722, 6.745, 4.629], [1.874, 9.574, 9.733], [3.129, 0.756, 3.597], [7.004, 1.784, 0.101], [5.112, 6.017, 1.29], [0.521, 4.348, 4.686], [9.815, 0.813, 0.724], [5.791, 6.099, 4.176], [2.45, 7.079, 1.1], [1.973, 9.603, 6.67], [3.236, 4.48, 10.109], [5.857, 1.823, 2.923], [1.2, 2.273, 10.117]], "Ta": [[10.299, 9.741, 3.887], [5.549, 3.21, 5.889], [5.101, 8.917, 5.702], [7.231, 7.31, 7.921], [5.159, 9.014, 0.207], [1.525, 6.977, 4.536]]}}, "structure_relaxed_by_dft": {"cubic_cell_side_angstrom": 10.36, "positions_angstrom": {"Al": [[3.934, 1.34, 0.407], [9.656, 3.701, 2.006]], "Mg": [[10.28, 7.266, 9.1], [3.672, 4.098, 3.774], [8.245, 8.663, 1.831], [8.896, 9.071, 6.388], [4.019, 5.801, 7.0]], "N": [[9.093, 0.317, 5.04], [0.828, 0.517, 10.124], [1.066, 8.821, 5.424], [2.821, 2.775, 0.079], [3.863, 2.888, 6.513], [4.136, 7.344, 0.871], [6.718, 9.663, 6.043], [10.213, 5.908, 4.914], [9.248, 8.097, 3.725], [7.721, 5.753, 9.076], [3.427, 9.992, 10.251], [5.367, 3.0, 3.968], [10.335, 2.444, 0.985], [1.019, 3.552, 6.159]], "O": [[4.091, 10.137, 4.469], [0.82, 3.021, 8.753], [2.216, 5.484, 0.659], [5.08, 5.204, 5.294], [6.701, 2.327, 1.629], [1.427, 9.141, 8.192], [2.872, 6.744, 5.636], [3.574, 9.239, 6.863], [4.697, 4.643, 0.494], [1.858, 0.875, 6.53], [7.438, 5.895, 3.99], [1.964, 7.33, 2.637], [7.231, 3.045, 9.478], [4.253, 1.217, 2.317], [5.473, 7.665, 4.23], [8.143, 7.151, 6.108], [9.593, 10.184, 2.011], [5.498, 7.297, 6.913], [8.747, 8.348, 8.197], [1.516, 8.05, 0.084], [1.732, 0.065, 3.145], [6.774, 0.71, 3.653], [0.397, 5.637, 8.154], [6.452, 4.393, 7.284], [8.293, 0.82, 0.064], [3.368, 5.045, 8.629], [5.591, 1.0, 10.14], [4.941, 5.568, 2.852], [6.664, 6.419, 1.115], [8.997, 3.777, 7.596], [6.967, 1.945, 6.014], [8.779, 4.878, 1.189], [2.629, 2.148, 4.334], [8.994, 7.406, 0.453], [6.356, 9.256, 1.499], [6.182, 8.314, 9.17], [1.916, 4.887, 3.939], [9.946, 3.542, 3.67]], "Si": [[7.63, 4.16, 8.358], [0.257, 4.117, 7.684], [2.33, 2.367, 6.015], [8.094, 6.075, 0.387], [7.397, 0.621, 5.178], [8.729, 6.722, 4.637], [1.861, 9.568, 9.759], [3.119, 0.734, 3.601], [6.983, 1.793, 0.102], [5.123, 5.983, 1.275], [0.551, 4.344, 4.689], [9.803, 0.845, 0.747], [5.819, 6.1, 4.152], [2.429, 7.057, 1.088], [2.004, 9.607, 6.697], [3.228, 4.463, 10.084], [5.841, 1.826, 2.933], [1.197, 2.273, 10.126]], "Ta": [[10.262, 9.752, 3.906], [5.568, 3.257, 5.88], [5.07, 8.861, 5.681], [7.219, 7.281, 7.904], [5.136, 8.96, 0.206], [1.496, 7.016, 4.513]]}}, "run_times": ["a learned potential's quench at 7 K/ps in LAMMPS, 4 melts to a run, 4 runs (399 to 401 atoms): 3,219 to 3,299 s each on 4 vCPUs (Intel Xeon).", "a learned potential's quench of 6 small cells in LAMMPS (81 atoms): 218 s on 4 vCPUs (AMD EPYC).", "r²SCAN relaxation, 6 runs (78 to 83 atoms): 53 to 82 s each on 16 vCPUs (Intel Xeon).", "r²SCAN single point, 6 runs (78 to 83 atoms): 8 to 13 s each on 16 vCPUs (Intel Xeon).", "HSE06 single point, 6 runs (78 to 83 atoms): 18 to 49 s each on 16 vCPUs (Intel Xeon)."]}